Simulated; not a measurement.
{"series": "Adsorption of GaMe3 on monoclinic ZrO₂(-111), beyond DFT", "what_changes": "how the surface is ended", "about": "These values are gathered from the members' own records, and the series may have further members that aren't given here. A pair of members is compared in the methods that have both. The methods disagree on it if two put it in opposite orders, each by more than any stated margin, and it's otherwise too close to tell if one is within that margin. Signs are counted likewise. A percentage is null where the mean size is within the margin. Agreement between methods doesn't show that they're right.", "quantities": [{"quantity": "adsorption energy, in eV", "methods_and_checks": ["Plane-wave PAW DFT, with one adsorbate in a periodic slab's cell. A learned potential proposed the poses, r²SCAN+rVV10 relaxed the best, and the other functionals took its lowest structure, which they relaxed again on metals and left as it was elsewhere, so another form may be lower in them. Each value is for the lowest structure found in which the adsorbate stays whole, counted from the clean slab and the free adsorbate, and is negative for binding. A member that reacted in every start, or in effect in its lowest structure, is missing. Reactions weren't searched for and no barrier was calculated, so a member with no remark on a lower product may be only metastable too. Members can also differ in their cell, as each one's coverage shows, and unlike surfaces in their slab's thickness and in how fully they're ended. The methods beyond DFT are single points on r²SCAN+rVV10's structures. The RPA takes the whole slab and PBEsol's orbitals, and rSE adds renormalised single excitations. A CCSD(T)-corrected value is RPA+rSE's on the slab, or failing that r²SCAN+rVV10's, plus CCSD(T)'s difference from it on a capped cluster."], "members": [{"member": "bare monoclinic ZrO₂(-111)", "note": "0.8 per nm²; Ga bonded to the surface's O at 2.01 Å; in r²SCAN+rVV10 its class is unchecked against measurements; in RPA+rSE its class is unchecked against measurements", "RPA+rSE": -1.48, "RPA": -1.29, "r²SCAN+rVV10": -1.57, "rev-vdW-DF2": -1.18, "RPBE-D3": -1.09, "HSE06-D3": -1.72, "ωB97M-V": -1.58}, {"member": "hydroxylated monoclinic ZrO₂(-111), with 4.5 bridging OH per nm²", "note": "0.8 per nm²; Ga bonded to the surface's O at 2.04 Å, with 1 Zr–O bond of the slab opened; in r²SCAN+rVV10 its class is unchecked against measurements; in RPA+rSE its class is unchecked against measurements", "RPA+rSE": -1.27, "RPA": -1.14, "r²SCAN+rVV10": -1.37, "rev-vdW-DF2": -1.05, "RPBE-D3": -1.1, "HSE06-D3": -1.5, "ωB97M-V": -1.37}], "agreement": {"margin": 0.05, "all methods": {"on_each_member's_sign": {"agree": 2, "disagree": 0}, "on_each_pair's_order": {"agree": 0, "disagree": 0, "too_close_to_tell": 1}}, "RPA against RPA+rSE": {"on_each_member's_sign": {"agree": 2, "disagree": 0}, "on_each_pair's_order": {"agree": 1, "disagree": 0}, "mean_difference": 0.16, "mean_absolute_difference_as_percent_of_the_mean_size": 11.6, "mean_absolute_difference_in_changes_between_members_as_percent_of_their_mean_size": 28.6}, "r²SCAN+rVV10 against RPA+rSE": {"on_each_member's_sign": {"agree": 2, "disagree": 0}, "on_each_pair's_order": {"agree": 1, "disagree": 0}, "mean_difference": -0.095, "mean_absolute_difference_as_percent_of_the_mean_size": 6.9, "mean_absolute_difference_in_changes_between_members_as_percent_of_their_mean_size": 4.8}, "rev-vdW-DF2 against RPA+rSE": {"on_each_member's_sign": {"agree": 2, "disagree": 0}, "on_each_pair's_order": {"agree": 1, "disagree": 0}, "mean_difference": 0.26, "mean_absolute_difference_as_percent_of_the_mean_size": 18.9, "mean_absolute_difference_in_changes_between_members_as_percent_of_their_mean_size": 38.1}, "RPBE-D3 against RPA+rSE": {"on_each_member's_sign": {"agree": 2, "disagree": 0}, "on_each_pair's_order": {"agree": 0, "disagree": 0, "too_close_to_tell": 1}, "mean_difference": 0.28, "mean_absolute_difference_as_percent_of_the_mean_size": 20.4, "mean_absolute_difference_in_changes_between_members_as_percent_of_their_mean_size": 104.8}, "HSE06-D3 against RPA+rSE": {"on_each_member's_sign": {"agree": 2, "disagree": 0}, "on_each_pair's_order": {"agree": 1, "disagree": 0}, "mean_difference": -0.235, "mean_absolute_difference_as_percent_of_the_mean_size": 17.1, "mean_absolute_difference_in_changes_between_members_as_percent_of_their_mean_size": 4.8}, "ωB97M-V against RPA+rSE": {"on_each_member's_sign": {"agree": 2, "disagree": 0}, "on_each_pair's_order": {"agree": 1, "disagree": 0}, "mean_difference": -0.1, "mean_absolute_difference_as_percent_of_the_mean_size": 7.3, "mean_absolute_difference_in_changes_between_members_as_percent_of_their_mean_size": 0.0}}}]}